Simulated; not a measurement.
{"formula": "Ba7Ti(BO3)6", "space_group": "R-3", "property": "Bader charges", "method": {"name": "r²SCAN, with Bader's analysis of the density", "program": "our DFT code", "known_error": "In our tests on over 100 crystals, our DFT code's and VASP's mean charges of an element differed by 0.01 e in the median, and by about 0.3 e at most, in perchlorates, where our DFT code's match a calculation with all the electrons."}, "notes": ["Sites are numbered by element in the order of the structure's list, and are given only where an element's atoms differ by 0.05 e or more.", "A Bader charge is not an oxidation state: in a salt it's usually smaller, and in an alloy it also counts how the atoms share the space.", "Our own script averages the atoms' charges, and gives any maximum of the density on a bond between two like atoms of a non-metal or metalloid to those atoms.", "The remaining notes are on the crystal's structure and ground state.", "In a wide-gap oxide of Ti, V, Nb, Ta, Mo or W, the gap in r²SCAN is typically 0 to 15% below the measured edge of absorption, by our tests."], "values": {"mean_charges_e": {"Ba": 1.63, "Ti": 2.4, "B": 2.39, "O": -1.56}, "charges_of_unlike_sites_e": {"O1": -1.6, "O2": -1.49, "O3": -1.59}, "mean_basin_volumes_Å3": {"Ba": 24.1, "Ti": 6.9, "B": 1.7, "O": 15.9}}, "structure": {"cell": {"a": 13.055, "c": 9.579}, "sites": [["Ba", "3a", 0, 0, 0], ["Ba", "18f", 0.0403, 0.4707, 0.3031], ["Ti", "3b", 0, 0, 0.5], ["B", "18f", 0.0595, 0.1908, 0.2521], ["O", "18f", 0.0079, 0.2544, 0.2098], ["O", "18f", 0.0362, 0.1411, 0.388], ["O", "18f", 0.0386, 0.8633, 0.1707]], "relaxed_in": "r²SCAN", "starting_structure": "a guess, made by putting other elements into another crystal's structure, and relaxing or resizing it with learned potentials"}, "ground_state": {"method": "r²SCAN", "program": "our DFT code", "energy_above_hull_meV_per_atom": 0, "magnetic_order": "none"}, "run_times": {"this_property": ["Our DFT code, r²SCAN single point with Bader charges (32 atoms, 100 k-points): 23 s on 16 vCPUs (AMD EPYC)."]}}